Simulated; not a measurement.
{"series": "Pairs of a vacancy of Ga with a defect on a site of P in zinc-blende GaP, at the charge -1", "what_changes": "the partner", "about": "These values are gathered from the members' own records, and the series may have further members that aren't given here. A pair of members is compared in the methods that have both. The methods disagree on it if two put it in opposite orders, each by more than any stated margin, and it's otherwise too close to tell if one is within that margin. Signs are counted likewise. A percentage is null where the mean size is within the margin. Agreement between methods doesn't show that they're right.", "quantities": [{"quantity": "the relaxation volume with the Fermi level tied to the valence band's edge, in Å³", "methods_and_checks": ["Plane-wave PAW DFT, from supercells' stresses, with each method on its own lattice. Against measurements, and as a share of their mean size, HSE06 missed the volumes of 12 dopants in Si, Ge, GaAs and diamond by 20% on average, the pressure shifts of 16 levels in Si, Ge, GaAs and InP by 19%, and the traceless dipoles of 6 defects in Si and diamond by 26%, with every clear sign right. Most of those levels' shifts are largely the band's own. No other host was checked, and so no oxide or nitride."], "members": [{"member": "N on a site of P", "HSE06": -22.3, "DD-r²SCAN": -22.1, "r²SCAN": -22.6}, {"member": "O on a site of P", "HSE06": -22.5, "DD-r²SCAN": -22.3, "r²SCAN": -23.2}, {"member": "S on a site of P", "HSE06": -9.3, "DD-r²SCAN": -9.2, "r²SCAN": -10.3}, {"member": "Te on a site of P", "HSE06": 1.0, "DD-r²SCAN": 1.6, "r²SCAN": 0.8}], "agreement": {"margin": 0.7, "all methods": {"on_each_member's_sign": {"agree": 4, "disagree": 0}, "on_each_pair's_order": {"agree": 5, "disagree": 0, "too_close_to_tell": 1}}, "DD-r²SCAN against HSE06": {"on_each_member's_sign": {"agree": 4, "disagree": 0}, "on_each_pair's_order": {"agree": 5, "disagree": 0, "too_close_to_tell": 1}, "mean_difference": 0.275, "mean_absolute_difference_as_percent_of_the_mean_size": 2.0, "mean_absolute_difference_in_changes_between_members_as_percent_of_their_mean_size": 1.8}, "r²SCAN against HSE06": {"on_each_member's_sign": {"agree": 4, "disagree": 0}, "on_each_pair's_order": {"agree": 5, "disagree": 0, "too_close_to_tell": 1}, "mean_difference": -0.55, "mean_absolute_difference_as_percent_of_the_mean_size": 4.0, "mean_absolute_difference_in_changes_between_members_as_percent_of_their_mean_size": 3.4}}}]}